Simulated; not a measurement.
{"material": "P6₃/mmc BaNiO₃(11-20) on Pm-3m CsHgF₃(110)", "family": "junctions of semiconductors and insulators", "design": {"substrate": "CsHgF3", "film": "BaNiO3", "fit": 1}, "method": "One abrupt interface between two stoichiometric slabs in vacuum, at 0 K, with the film strained to the substrate. Indices are on the axes of each space group's standard setting. Each crystal was relaxed beforehand in r²SCAN+rVV10 in VASP. The learned potential PET-MAD ranked its faces and endings, and with D3 chose the arrangement, and but for magnetic metals and some other magnets set the film's thinning and inner displacements and each slab's far face, which DFT holds as they are. r²SCAN+rVV10 in our DFT code (PAW, 480 eV, dipole correction) relaxed up to 6 Å on each side of the interface, and the same atoms of each slab alone, for up to three pairs of endings. The values are those of the pair with the highest work of separation less the cost of its two cuts, which is the potential's less what the bare slabs gain in DFT. Band edges are those of the unstrained bulk crystals in HSE06, plus any spin–orbit shift, lined up by the atoms' potentials in each slab's middle, and followed to the interface along any field there. The spin–orbit shifts of CsHgF₃ and BaNiO₃ are from r²SCAN in VASP.", "check_against_measurements": {"summary": "The valence offsets were compared with published measurements on 103 pairs, whatever face was measured, and the conduction offsets on 40, many of them derived from measured gaps. They were 0.91 and 0.93 eV off (root mean square). Half of the valence offsets were within 0.38 eV, but 19 missed by over 1 eV, and the worst by 3.9 eV. Sorted afterwards, those with a face that is said to be made neutral by a partly filled plane, or with a warning of a field, did no better than predicting no change, and those with a gap of over 6 eV were about 1.2 eV off. The work and the dipole are unchecked. About a fifth of the library was added after this comparison: most of its magnets, ordered alloys and semimetals, every crystal of over 24 atoms, and those with Pr, Nd or a noble gas.", "properties": {"valence offset": {"bar": "missed, with a mean error in a change of 0.92 eV, against a bar of 0.35 and 1.76 for predicting no change", "least_change_taken_as_resolved": "0.95 eV"}, "conduction offset": {"bar": "missed, with a mean error in a change of 0.70 eV, against a bar of 0.35 and 1.42 for predicting no change", "least_change_taken_as_resolved": "0.95 eV"}}}, "warnings": ["Nothing tests how far the two crystals would react in time, or whether this interface could be grown. Other faces, endings or oxygen contents can give very different values."], "caution": "Some of these results are doubtful; see the notes after them.", "substrate": {"formula": "CsHgF3", "space_group": "Pm-3m", "lattice_lengths_A": [4.573, 4.573, 4.573], "face": "(110)", "cells_in_the_ending": 1, "outer_planes_before_relaxing": "F, CsHgF at 1.6 Å (the cut goes through a plane of F₂, and leaves it partly filled, with F)", "on_the_relaxed_bare_face": "each element's outermost atom lies at a depth of 0.0 Å for F, 1.2 Å for Hg and 1.3 Å for Cs", "hse06_gap_eV": 2.33, "r2scan_rvv10_gap_without_spin_orbit_coupling_eV": 1.19, "spin_orbit_coupling_included": true, "bare_ionisation_energy_eV": 7.56, "bare_electron_affinity_eV": 5.23}, "film": {"formula": "BaNiO3", "space_group": "P6_3/mmc", "lattice_lengths_A": [5.616, 5.616, 4.764], "face": "(11-20)", "cells_in_the_ending": 1, "outer_planes_before_relaxing": "O₂, Ba₂Ni₂O₂ at 1.2 Å, O₂ at 2.5 Å, O₂ at 2.8 Å", "on_the_relaxed_bare_face": "each element's outermost atom lies at a depth of 0.0 Å for O, 1.2 Å for Ni and 1.3 Å for Ba", "note": "The lattice lengths are the unstrained crystal's, and the bare levels the strained film's.", "hse06_gap_eV": 3.16, "r2scan_rvv10_gap_without_spin_orbit_coupling_eV": 1.62, "spin_orbit_coupling_included": true, "bare_ionisation_energy_eV": 7.2, "bare_electron_affinity_eV": 4.03}, "fit": "2 cells of BaNiO₃(11-20) on 3 of CsHgF₃(110), with [0001] along [001], in 88.7 Å² and 265 atoms; the film is strained by −0.3% and −4.0% in the plane and +1.1% along its normal", "values": {"valence_offset_eV": 0.15, "conduction_offset_eV": 0.98, "work_of_separation_J_per_m2": 1.32, "shortest_distance_across_A": 2.16, "interface_dipole_eV": -0.22, "alignment": "between types I and II, as the two valence edges are nearly level"}, "standard_errors": {}, "definitions": {"valence_offset_eV": "The film's valence edge less the substrate's.", "conduction_offset_eV": "The film's conduction edge less the substrate's.", "work_of_separation_J_per_m2": "The energy to part the interface into two relaxed slabs, with the film still strained.", "shortest_distance_across_A": "The shortest distance between an atom of the substrate and one of the film.", "interface_dipole_eV": "How far joining raises the film's levels against the substrate's, from where a common vacuum level puts them."}, "search": ["the learned potential PET-MAD, with D3's dispersion, relaxed 32 placings, and has a work of separation of 1.34 J/m² for this one", "CsHgF₃ ends, before relaxing and in one cell of its face, in F, CsHgF at 1.6 Å (the cut goes through a plane of F₂, and leaves it partly filled, with F)", "BaNiO₃ ends, before relaxing and in one cell of its face, in O₂, Ba₂Ni₂O₂ at 1.2 Å, O₂ at 2.5 Å, O₂ at 2.8 Å"], "other_endings": [], "bonding": "shortest distance across 2.16 Å (O–Hg, the film's atom first); contacts within 1.17 times their covalent radii and 0.7 Å of both atoms' shortest: O–Hg 1.1 per nm² at 2.16 Å, Ba–F 12.4 per nm² at 2.58–2.92 Å, O–Cs 4.5 per nm² at 2.89–3.38 Å", "structure": {"cell_A": [[4.573, 0.0, 0.0], [0.0, 19.4, 0.0], [0.0, 0.0, 60.48]], "symbols": "F Cs Hg F F F Cs Hg F F F Cs Hg F F F Cs Hg F F F Cs Hg F F F Cs Hg F F F Cs Hg F F F Cs Hg F F F Cs Hg F F F Cs Hg F F F Cs Hg F F F Cs Hg F F F Cs Hg F F F Cs Hg F F F Cs Hg F F F Cs Hg F F F Cs Hg F F F Cs Hg F F F Cs Hg F F F Cs Hg F F F Cs Hg F F O O Ba Ba Ni Ni O O O O O O Ba Ba Ni Ni O O O O O O Ba Ba Ni Ni O O O O O O Ba Ba Ni Ni O O O O O O Ba Ba Ni Ni O O O O O O Ba Ba Ni Ni O O O O O O Ba Ba Ni Ni O O O O O O Ba Ba Ni Ni O O O O O O Ba Ba Ni Ni O O O O O O Ba Ba Ni Ni O O O O O O Ba Ba Ni Ni O O O O O O Ba Ba Ni Ni O O O O O O Ba Ba Ni Ni O O O O O O Ba Ba Ni Ni O O O O O O Ba Ba Ni Ni O O O O O O Ba Ba Ni Ni O O O O", "substrate_atoms": 105, "positions_from_the_learned_potential_A": [[2.28, 4.93, 7.76], [4.57, 19.24, 9.04], [2.29, 3.24, 8.98], [0.0, 2.89, 9.07], [2.29, 1.61, 10.39], [2.28, 4.86, 10.78], [0.0, 3.27, 12.23], [2.29, 0.06, 12.24], [0.0, 0.11, 12.23], [2.29, 4.85, 13.85], [2.29, 1.62, 13.85], [0.0, 0.0, 15.46], [2.29, 3.23, 15.46], [0.0, 3.23, 15.46], [2.29, 1.62, 17.08], [2.29, 4.85, 17.08], [0.0, 3.23, 18.7], [2.29, 0.0, 18.7], [0.0, 0.0, 18.7], [2.29, 4.85, 20.31], [2.29, 1.62, 20.31], [0.0, 0.0, 21.93], [2.29, 3.23, 21.93], [0.0, 3.23, 21.93], [2.29, 1.62, 23.55], [2.29, 4.85, 23.55], [4.57, 3.41, 25.17], [2.43, 0.08, 25.17], [0.14, 0.23, 25.26], [2.22, 4.95, 26.71], [2.79, 1.79, 27.34], [0.44, 19.23, 28.29], [3.01, 2.73, 29.26], [3.3, 4.84, 30.02], [1.08, 6.84, 30.51], [2.28, 11.4, 7.76], [4.57, 6.31, 9.04], [2.29, 9.71, 8.98], [0.0, 9.36, 9.07], [2.29, 8.07, 10.39], [2.28, 11.33, 10.78], [0.0, 9.73, 12.23], [2.29, 6.52, 12.24], [0.0, 6.58, 12.23], [2.29, 11.32, 13.85], [2.29, 8.08, 13.85], [0.0, 6.47, 15.46], [2.29, 9.7, 15.46], [0.0, 9.7, 15.46], [2.29, 8.08, 17.08], [2.29, 11.32, 17.08], [0.0, 9.7, 18.7], [2.29, 6.47, 18.7], [0.0, 6.47, 18.7], [2.29, 11.32, 20.31], [2.29, 8.08, 20.31], [0.0, 6.47, 21.93], [2.29, 9.7, 21.93], [0.0, 9.7, 21.93], [2.29, 8.08, 23.55], [2.29, 11.32, 23.55], [4.52, 9.74, 25.17], [2.25, 6.55, 25.19], [4.54, 6.56, 24.97], [2.13, 11.44, 26.85], [2.2, 8.26, 26.91], [4.49, 6.6, 27.94], [2.05, 9.9, 28.64], [4.49, 9.65, 28.1], [3.27, 14.97, 30.26], [2.28, 17.87, 7.76], [4.57, 12.78, 9.04], [2.29, 16.18, 8.98], [0.0, 15.82, 9.07], [2.29, 14.54, 10.39], [2.28, 17.79, 10.78], [0.0, 16.2, 12.23], [2.29, 12.99, 12.24], [0.0, 13.05, 12.23], [2.29, 17.78, 13.85], [2.29, 14.55, 13.85], [0.0, 12.93, 15.46], [2.29, 16.17, 15.46], [0.0, 16.17, 15.46], [2.29, 14.55, 17.08], [2.29, 17.78, 17.08], [0.0, 16.17, 18.7], [2.29, 12.93, 18.7], [0.0, 12.93, 18.7], [2.29, 17.78, 20.31], [2.29, 14.55, 20.31], [0.0, 12.93, 21.93], [2.29, 16.17, 21.93], [0.0, 16.17, 21.93], [2.29, 14.55, 23.55], [2.29, 17.78, 23.55], [0.0, 16.18, 25.04], [2.21, 12.93, 25.13], [4.5, 12.99, 25.08], [2.5, 17.89, 26.75], [2.13, 14.54, 26.8], [4.33, 12.9, 28.12], [2.27, 16.1, 28.38], [4.51, 16.18, 27.97], [1.21, 16.74, 30.28], [0.99, 16.53, 52.72], [3.28, 5.37, 52.72], [1.0, 18.79, 51.46], [3.28, 3.12, 51.46], [2.14, 6.1, 51.52], [4.42, 6.1, 51.52], [3.28, 17.29, 51.48], [0.99, 4.61, 51.48], [3.28, 5.35, 50.2], [1.0, 16.55, 50.2], [1.0, 1.98, 50.11], [3.29, 0.53, 50.12], [1.0, 4.52, 48.69], [3.29, 17.38, 48.69], [2.14, 1.25, 48.82], [4.43, 1.25, 48.82], [3.29, 2.71, 48.81], [1.0, 19.19, 48.81], [3.29, 0.54, 47.55], [1.0, 1.96, 47.55], [1.0, 16.52, 47.14], [3.29, 5.38, 47.14], [1.0, 19.03, 45.87], [3.29, 2.87, 45.87], [2.15, 6.1, 45.87], [4.43, 6.1, 45.87], [3.29, 17.25, 45.87], [1.0, 4.65, 45.87], [3.29, 5.38, 44.6], [1.0, 16.52, 44.6], [1.0, 1.97, 44.3], [3.29, 0.53, 44.3], [1.0, 4.48, 43.03], [3.29, 17.42, 43.03], [2.15, 1.25, 43.03], [4.43, 1.25, 43.03], [3.29, 2.7, 43.03], [1.0, 19.2, 43.04], [3.29, 0.53, 41.77], [1.0, 1.97, 41.77], [1.0, 16.52, 41.46], [3.29, 5.38, 41.47], [1.0, 19.03, 40.2], [3.29, 2.87, 40.2], [2.15, 6.1, 40.2], [4.43, 6.1, 40.2], [3.29, 17.25, 40.2], [1.0, 4.65, 40.2], [3.29, 5.38, 38.93], [1.0, 16.52, 38.93], [1.0, 1.97, 38.63], [3.29, 0.53, 38.63], [1.0, 4.48, 37.36], [3.29, 17.42, 37.36], [2.15, 1.25, 37.36], [4.43, 1.25, 37.36], [3.29, 2.7, 37.36], [1.0, 19.2, 37.36], [3.29, 0.53, 36.09], [1.0, 1.97, 36.09], [1.03, 16.52, 35.77], [3.27, 5.37, 35.79], [0.98, 19.04, 34.5], [3.24, 2.87, 34.52], [2.13, 6.1, 34.52], [4.41, 6.1, 34.52], [3.31, 17.26, 34.49], [0.98, 4.64, 34.51], [3.27, 5.38, 33.25], [1.03, 16.52, 33.24], [0.82, 1.99, 32.94], [3.11, 0.52, 32.92], [0.95, 4.53, 31.65], [3.37, 17.41, 31.64], [1.96, 1.25, 31.67], [4.25, 1.26, 31.66], [3.1, 2.71, 31.66], [0.82, 19.23, 31.68], [3.1, 0.56, 30.4], [0.82, 2.05, 30.4], [0.99, 6.83, 52.72], [3.28, 15.07, 52.72], [1.0, 9.09, 51.46], [3.28, 12.82, 51.46], [2.14, 15.8, 51.52], [4.42, 15.8, 51.52], [3.28, 7.59, 51.48], [0.99, 14.31, 51.48], [3.28, 15.05, 50.2], [1.0, 6.85, 50.2], [1.0, 11.68, 50.11], [3.29, 10.23, 50.12], [1.0, 14.22, 48.69], [3.29, 7.68, 48.69], [2.14, 10.95, 48.82], [4.43, 10.95, 48.82], [3.29, 12.41, 48.81], [1.0, 9.49, 48.81], [3.29, 10.24, 47.55], [1.0, 11.66, 47.55], [1.0, 6.82, 47.14], [3.29, 15.08, 47.14], [1.0, 9.33, 45.87], [3.29, 12.57, 45.87], [2.15, 15.8, 45.87], [4.43, 15.8, 45.87], [3.29, 7.55, 45.87], [1.0, 14.35, 45.87], [3.29, 15.08, 44.6], [1.0, 6.82, 44.6], [1.0, 11.67, 44.3], [3.29, 10.23, 44.3], [1.0, 14.18, 43.03], [3.29, 7.72, 43.03], [2.15, 10.95, 43.03], [4.43, 10.95, 43.03], [3.29, 12.4, 43.03], [1.0, 9.5, 43.04], [3.29, 10.23, 41.77], [1.0, 11.67, 41.77], [1.0, 6.82, 41.46], [3.29, 15.08, 41.47], [1.0, 9.33, 40.2], [3.29, 12.57, 40.2], [2.15, 15.8, 40.2], [4.43, 15.8, 40.2], [3.29, 7.55, 40.2], [1.0, 14.35, 40.2], [3.29, 15.08, 38.93], [1.0, 6.82, 38.93], [1.0, 11.67, 38.63], [3.29, 10.23, 38.63], [1.0, 14.18, 37.36], [3.29, 7.72, 37.36], [2.15, 10.95, 37.36], [4.43, 10.95, 37.36], [3.29, 12.4, 37.36], [1.0, 9.5, 37.36], [3.29, 10.23, 36.09], [1.0, 11.67, 36.09], [0.99, 6.82, 35.79], [3.31, 15.08, 35.77], [1.01, 9.35, 34.49], [3.31, 12.56, 34.48], [2.17, 15.8, 34.5], [4.46, 15.8, 34.5], [3.27, 7.55, 34.51], [1.03, 14.35, 34.48], [3.31, 15.08, 33.24], [0.98, 6.83, 33.28], [1.02, 11.71, 32.92], [3.34, 10.22, 32.96], [1.04, 14.16, 31.6], [3.32, 7.75, 31.63], [2.18, 10.95, 31.68], [4.47, 10.95, 31.65], [3.33, 12.4, 31.66], [1.04, 9.49, 31.71], [3.27, 10.14, 30.46], [1.07, 11.64, 30.4]], "relaxed_positions_A": [[2.28, 4.93, 7.76], [4.57, 19.24, 9.04], [2.29, 3.24, 8.98], [0.0, 2.89, 9.07], [2.29, 1.61, 10.39], [2.28, 4.86, 10.78], [0.0, 3.27, 12.23], [2.29, 0.06, 12.24], [0.0, 0.11, 12.23], [2.29, 4.85, 13.85], [2.29, 1.62, 13.85], [0.0, 0.0, 15.46], [2.29, 3.23, 15.46], [0.0, 3.23, 15.46], [2.29, 1.62, 17.08], [2.29, 4.85, 17.08], [0.0, 3.23, 18.7], [2.29, 0.0, 18.7], [0.0, 0.0, 18.7], [2.29, 4.85, 20.31], [2.29, 1.62, 20.31], [0.0, 0.0, 21.93], [2.29, 3.23, 21.93], [0.0, 3.23, 21.93], [2.29, 1.62, 23.55], [2.29, 4.85, 23.55], [4.57, 3.4, 25.16], [2.43, 0.08, 25.17], [0.14, 0.22, 25.21], [2.22, 4.92, 26.69], [2.77, 1.78, 27.28], [0.44, 19.2, 28.27], [2.99, 2.74, 29.2], [3.29, 4.86, 29.95], [1.1, 6.85, 30.45], [2.28, 11.4, 7.76], [4.57, 6.31, 9.04], [2.29, 9.71, 8.98], [0.0, 9.36, 9.07], [2.29, 8.07, 10.39], [2.28, 11.33, 10.78], [0.0, 9.73, 12.23], [2.29, 6.52, 12.24], [0.0, 6.58, 12.23], [2.29, 11.32, 13.85], [2.29, 8.08, 13.85], [0.0, 6.47, 15.46], [2.29, 9.7, 15.46], [0.0, 9.7, 15.46], [2.29, 8.08, 17.08], [2.29, 11.32, 17.08], [0.0, 9.7, 18.7], [2.29, 6.47, 18.7], [0.0, 6.47, 18.7], [2.29, 11.32, 20.31], [2.29, 8.08, 20.31], [0.0, 6.47, 21.93], [2.29, 9.7, 21.93], [0.0, 9.7, 21.93], [2.29, 8.08, 23.55], [2.29, 11.32, 23.55], [4.52, 9.73, 25.13], [2.25, 6.55, 25.19], [4.54, 6.54, 24.94], [2.09, 11.44, 26.82], [2.21, 8.24, 26.86], [4.48, 6.61, 27.92], [2.04, 9.89, 28.65], [4.54, 9.65, 28.01], [3.27, 15.01, 30.21], [2.28, 17.87, 7.76], [4.57, 12.78, 9.04], [2.29, 16.18, 8.98], [0.0, 15.82, 9.07], [2.29, 14.54, 10.39], [2.28, 17.79, 10.78], [0.0, 16.2, 12.23], [2.29, 12.99, 12.24], [0.0, 13.05, 12.23], [2.29, 17.78, 13.85], [2.29, 14.55, 13.85], [0.0, 12.93, 15.46], [2.29, 16.17, 15.46], [0.0, 16.17, 15.46], [2.29, 14.55, 17.08], [2.29, 17.78, 17.08], [0.0, 16.17, 18.7], [2.29, 12.93, 18.7], [0.0, 12.93, 18.7], [2.29, 17.78, 20.31], [2.29, 14.55, 20.31], [0.0, 12.93, 21.93], [2.29, 16.17, 21.93], [0.0, 16.17, 21.93], [2.29, 14.55, 23.55], [2.29, 17.78, 23.55], [0.0, 16.16, 25.02], [2.19, 12.92, 25.13], [4.48, 12.99, 25.07], [2.5, 17.88, 26.72], [2.13, 14.56, 26.76], [4.27, 12.87, 28.14], [2.27, 16.1, 28.36], [4.51, 16.17, 27.9], [1.2, 16.76, 30.22], [0.99, 16.53, 52.64], [3.27, 5.38, 52.64], [1.0, 18.79, 51.38], [3.28, 3.12, 51.39], [2.13, 6.11, 51.44], [4.42, 6.1, 51.44], [3.28, 17.29, 51.4], [0.99, 4.62, 51.41], [3.28, 5.35, 50.12], [0.99, 16.56, 50.12], [1.0, 1.98, 50.04], [3.28, 0.53, 50.04], [0.99, 4.53, 48.61], [3.28, 17.38, 48.61], [2.14, 1.25, 48.75], [4.42, 1.26, 48.75], [3.28, 2.72, 48.73], [1.0, 19.19, 48.73], [3.28, 0.54, 47.48], [1.0, 1.97, 47.48], [1.0, 16.53, 47.06], [3.28, 5.38, 47.06], [1.0, 19.04, 45.79], [3.28, 2.87, 45.79], [2.14, 6.1, 45.79], [4.43, 6.1, 45.79], [3.28, 17.26, 45.79], [1.0, 4.65, 45.8], [3.28, 5.38, 44.53], [1.0, 16.52, 44.53], [1.0, 1.98, 44.22], [3.28, 0.53, 44.23], [1.0, 4.49, 42.96], [3.28, 17.42, 42.96], [2.14, 1.26, 42.96], [4.43, 1.25, 42.96], [3.28, 2.71, 42.95], [1.0, 19.2, 42.96], [3.28, 0.53, 41.69], [1.0, 1.97, 41.69], [1.0, 16.53, 41.39], [3.28, 5.38, 41.39], [1.0, 19.04, 40.12], [3.28, 2.87, 40.12], [2.14, 6.1, 40.12], [4.43, 6.1, 40.12], [3.28, 17.26, 40.12], [1.0, 4.65, 40.12], [3.28, 5.38, 38.85], [1.0, 16.52, 38.85], [1.0, 1.98, 38.55], [3.28, 0.53, 38.55], [1.0, 4.49, 37.28], [3.28, 17.42, 37.28], [2.14, 1.26, 37.28], [4.43, 1.25, 37.28], [3.28, 2.71, 37.28], [1.0, 19.2, 37.28], [3.28, 0.53, 36.01], [1.0, 1.97, 36.01], [1.03, 16.53, 35.7], [3.27, 5.36, 35.72], [0.98, 19.04, 34.45], [3.24, 2.88, 34.45], [2.13, 6.1, 34.46], [4.41, 6.1, 34.46], [3.31, 17.27, 34.43], [0.98, 4.64, 34.44], [3.27, 5.38, 33.18], [1.03, 16.53, 33.17], [0.82, 1.99, 32.87], [3.11, 0.53, 32.85], [0.94, 4.54, 31.6], [3.37, 17.41, 31.6], [1.95, 1.25, 31.6], [4.25, 1.26, 31.6], [3.1, 2.71, 31.56], [0.81, 19.23, 31.63], [3.09, 0.55, 30.35], [0.82, 2.03, 30.34], [0.99, 6.83, 52.64], [3.27, 15.08, 52.64], [1.0, 9.09, 51.38], [3.28, 12.82, 51.39], [2.13, 15.81, 51.44], [4.42, 15.8, 51.44], [3.28, 7.59, 51.4], [0.99, 14.32, 51.41], [3.28, 15.05, 50.12], [0.99, 6.86, 50.12], [1.0, 11.68, 50.04], [3.28, 10.23, 50.04], [0.99, 14.23, 48.61], [3.28, 7.68, 48.61], [2.14, 10.95, 48.75], [4.42, 10.96, 48.75], [3.28, 12.41, 48.73], [1.0, 9.49, 48.73], [3.28, 10.24, 47.48], [1.0, 11.67, 47.48], [1.0, 6.83, 47.06], [3.28, 15.08, 47.06], [1.0, 9.34, 45.79], [3.28, 12.57, 45.79], [2.14, 15.8, 45.79], [4.43, 15.8, 45.79], [3.28, 7.56, 45.79], [1.0, 14.35, 45.8], [3.28, 15.08, 44.53], [1.0, 6.82, 44.53], [1.0, 11.68, 44.22], [3.28, 10.23, 44.23], [1.0, 14.19, 42.96], [3.28, 7.72, 42.96], [2.14, 10.95, 42.96], [4.43, 10.95, 42.96], [3.28, 12.41, 42.95], [1.0, 9.5, 42.96], [3.28, 10.23, 41.69], [1.0, 11.67, 41.69], [1.0, 6.83, 41.39], [3.28, 15.08, 41.39], [1.0, 9.34, 40.12], [3.28, 12.57, 40.12], [2.14, 15.8, 40.12], [4.43, 15.8, 40.12], [3.28, 7.56, 40.12], [1.0, 14.35, 40.12], [3.28, 15.08, 38.85], [1.0, 6.82, 38.85], [1.0, 11.68, 38.55], [3.28, 10.23, 38.55], [1.0, 14.19, 37.28], [3.28, 7.72, 37.28], [2.14, 10.95, 37.28], [4.43, 10.95, 37.28], [3.28, 12.41, 37.28], [1.0, 9.5, 37.28], [3.28, 10.23, 36.01], [1.0, 11.67, 36.01], [0.98, 6.82, 35.72], [3.31, 15.08, 35.7], [1.01, 9.35, 34.43], [3.32, 12.56, 34.42], [2.17, 15.81, 34.43], [4.46, 15.81, 34.43], [3.27, 7.55, 34.45], [1.03, 14.35, 34.42], [3.31, 15.09, 33.17], [0.98, 6.83, 33.22], [1.03, 11.71, 32.85], [3.35, 10.23, 32.89], [1.04, 14.17, 31.56], [3.33, 7.75, 31.58], [2.2, 10.95, 31.62], [4.49, 10.96, 31.59], [3.35, 12.41, 31.6], [1.05, 9.51, 31.64], [3.28, 10.15, 30.39], [1.09, 11.65, 30.36]], "largest_force_eV_per_A": 0.064}, "notes_on_the_results": {"warnings": ["CsHgF₃'s bare levels, and so the dipole, are those of its partly filled plane, and may be far from a real surface's. So may the line-up, where the crystals hardly bond.", "The slab of BaNiO₃ carries a field, by which its levels are put 0.26 eV higher at the interface than in its middle. The values are less sure for that.", "Alone, the slab of BaNiO₃ has states deep in its gap, as a face that isn't fully reconstructed does. Its bare levels, the dipole and the work may therefore be far from a real surface's, and so may the line-up where the crystals hardly bond.", "The joined cell has rearranged, moving an atom of F in CsHgF₃ by 3.8 Å, and another search could end elsewhere.", "The crystals have begun to react or mix, and the values include that. These atoms have lost at least half of their shortest bonds to their own crystal, and are bonded to the other: 1 Hg of CsHgF₃ (from F to O) and 2 F of CsHgF₃ (from Hg to Ba).", "The comparison with measurements had no search of the whole zone, and took every spin–orbit shift from r²SCAN, so it doesn't test how the edges of BaNiO₃ are found here."]}, "run_times": ["structure search with the learned potential PET-MAD and D3 (265 atoms): 1,490 s on 16 vCPUs (AMD EPYC).", "r²SCAN+rVV10 potentials and edges of a bulk crystal in our DFT code, 2 runs (5 to 10 atoms): 5 s each on 16 vCPUs (AMD EPYC).", "HSE06 band edges of a bulk crystal in our DFT code, 2 runs (5 to 10 atoms): 5 to 9 s each on 16 vCPUs (AMD EPYC).", "r²SCAN+rVV10 relaxation of a slab in our DFT code (265 atoms): 3,579 s on 60 vCPUs (Intel Xeon).", "r²SCAN+rVV10 single point of a slab in our DFT code (265 atoms): 580 s on 60 vCPUs (Intel Xeon).", "r²SCAN+rVV10 relaxation of a slab in our DFT code, 2 runs (105 to 160 atoms): 229 to 573 s each on 16 vCPUs (Intel Xeon).", "r²SCAN+rVV10 single point of a slab in our DFT code, 2 runs (105 to 160 atoms): 150 to 190 s each on 16 vCPUs (Intel Xeon).", "HSE06 band edges of CsHgF₃, at listed points and over the zone, in our DFT code (5 atoms): 9 s on 16 vCPUs (AMD EPYC).", "HSE06 band edges of BaNiO₃, at listed points and over the zone, in our DFT code (10 atoms): 20 s on 16 vCPUs (Intel Xeon)."]}